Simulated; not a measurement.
{"property": "nucleation of a metal on a surface: a small cluster, flat against heaped", "metal": "Zn", "atoms": 3, "substrate": "monolayer WS₂", "series": ["Zn clusters on monolayer WS₂, by the number of atoms", "Clusters of 3 atoms on monolayer WS₂, by the metal", "Clusters of 3 Zn atoms, by the substrate"], "slab": "It's one free-standing layer. Its cell has 48 atoms.", "method": "Plane-wave PAW DFT, with a dipole correction, a 2×2 k-mesh and 0.03 eV of Gaussian smearing, from which the energies are extrapolated to none. r²SCAN+rVV10 (cutoff 450 eV) chose the structures. PBEsol (420 eV) and rev-vdW-DF2 (420 eV) relaxed those again wherever they give a value, with no wider search. Each of these has its own lattice constant. In the DFT code each final energy had a search for lower electronic states with collinear spins, which doesn't try every magnetic order. There is no spin–orbit, zero-point or thermal term, and no vibrations were calculated. The free atom is in each method's lowest state, which needn't be the real atom's.", "search": "The learned potentials PET-MAD-S v1.6.0 and PET-OMat-S v1.0.0 (with D3) and a third one relaxed 370 random, grown and altered starts, and any that split or came within 4.3 Å of its periodic image was dropped. r²SCAN+rVV10 at 450 eV on a 1×1 k-mesh shifted off Γ began to relax 13 of their low structures, and went on with 7, of which 4 had the full settings. A potential also chose some of the relaxations' steps, but every structure here ends on DFT's own forces (at most 0.06 eV/Å, or 0.08 in the other relaxed methods).", "definitions": "A cluster is heaped if an atom sits on top of others, or stands over 1.2 Å above one and clearly further from the slab, so an upright one counts. Any other is called flat, and can be tilted, puckered or even three-dimensional. Either may be a saddle. One under which a bond of the slab has parted counts apart, as reacted. Reactions, alloying and defects weren't searched for. But for their difference, the energies are of the lower of flat and heaped, and a positive binding is a gain.", "known_errors": "This method missed our own marks against measurements. In r²SCAN+rVV10, dimers' binding on metals had a median error of 47% (0.09 eV; always guessing the measured median gives 34%), too strong in 6 of 14, with the right sign in 10 of 11 changes over 0.1 eV. Lone atoms' binding, nearly all on metals, had a median error of 26% (0.53 eV; always guessing the measured median gives 15%), too strong in 21 of 26, with the right sign in 48 of 62 changes over 0.1 eV. Whether the flat cluster of six is the lower gave the observed wetting in 50 of 59 pairs, and wrongly said 'wets' in 9 and 'does not wet' in 0, while guessing that metals alone are wetted gets 50. No nitride, silica or passivated face was among these. A search of twice the effort from another seed, on 25 random pairs of this sort, ended over 0.1 eV lower for 8 of 129 structures and as much higher for 1 (by at most 1.2 eV, or 11% of that one's binding against free atoms). It found 6 forms that the first hadn't, and missed 3. With a denser mesh (and a metal one layer thicker) or a wider sheet, the binding per atom of 12 clusters of four against free atoms moved by at most 0.09 eV (2%). Heaped less flat moved by at most 0.11 eV (10% of its mean size), but for one case whose new search missed the lowest heap, by 2.0 eV.", "doubts": ["Some of these results are doubtful; see the notes after them."], "note": "Its heaped form is an upright chain, and not a compact mound.", "energies_eV": {"heaped less flat, for the whole cluster (positive if flat is lower)": {"r²SCAN+rVV10": 0.76, "PBEsol": 0.65, "rev-vdW-DF2": 0.28}, "binding per atom, against lone adatoms": {"r²SCAN+rVV10": 0.26, "PBEsol": 0.29, "rev-vdW-DF2": 0.12}, "binding of the last atom, against a lone adatom": {"r²SCAN+rVV10": 0.57, "PBEsol": 0.61, "rev-vdW-DF2": 0.27}, "energy per atom over the bulk metal": {"r²SCAN+rVV10": 1.26, "PBEsol": 1.18, "rev-vdW-DF2": 0.84}, "binding per atom, against free atoms": {"r²SCAN+rVV10": 0.43, "PBEsol": 0.4, "rev-vdW-DF2": 0.27}}, "agreement_on_the_sign": {"heaped less flat, for the whole cluster (positive if flat is lower)": "all 3 methods agree", "binding per atom, against lone adatoms": "all 3 methods agree"}, "changes_of_form": ["Of the heaped structures that r²SCAN+rVV10 followed, 4 became flat. So the one that is given may be barely stable, or a saddle."], "structures_in_r²SCAN+rVV10": {"surface_cell_ang": [[12.68, 0.0], [6.34, 10.98]], "flat": {"shape": "planar", "raised_atoms": 0, "distances_between_neighbours_ang": [2.63, 2.63, 2.63], "each_atom's_nearest_in_the_slab_ang": ["S 3.02, S 3.29, S 3.30", "S 3.02, S 3.29, S 3.29", "S 3.03, S 3.30, S 3.30"], "heights_over_the_clean_slab's_highest_atom_but_H_ang": [2.61, 2.61, 2.62], "largest_move_of_a_slab_atom_but_H_ang": 0.01, "bader_charge_e": 0.29, "atoms'_Hirshfeld_moments_muB": [0.0, 0.0, 0.0], "moment_of_the_cell_muB": 0.0, "highest_filled_and_lowest_empty_level_on_the_mesh_from_the_vacuum_eV": [-5.35, -3.65], "binding_within_the_cluster_lifted_off_and_frozen_eV": 0.46, "binding_of_that_frozen_cluster_to_the_slab_eV": 0.82, "distance_to_its_periodic_image_ang": 10.0, "atoms_from_its_middle_ang": ["Zn -1.32 0.76 0.00", "Zn 0.00 -1.52 0.00", "Zn 1.32 0.76 0.01"], "nearest_slab_atoms_ang": ["S 0.00 0.00 -2.61", "S -1.59 -2.74 -2.62", "S -3.17 0.00 -2.62", "S 1.59 -2.74 -2.62", "S -1.58 2.75 -2.62", "S 1.58 2.75 -2.62", "S 3.17 0.00 -2.62"]}, "heaped": {"shape": "a line", "raised_atoms": 2, "distances_between_neighbours_ang": [2.6, 2.74], "each_atom's_nearest_in_the_slab_ang": ["S 2.80, S 2.81, S 2.82", "S 5.05", "S 7.64"], "heights_over_the_clean_slab's_highest_atom_but_H_ang": [2.15, 4.75, 7.46], "largest_move_of_a_slab_atom_but_H_ang": 0.02, "bader_charge_e": 0.34, "atoms'_Hirshfeld_moments_muB": [0.0, 0.0, 0.0], "moment_of_the_cell_muB": 0.0, "highest_filled_and_lowest_empty_level_on_the_mesh_from_the_vacuum_eV": [-4.36, -3.37], "binding_within_the_cluster_lifted_off_and_frozen_eV": 0.15, "binding_of_that_frozen_cluster_to_the_slab_eV": 0.37, "distance_to_its_periodic_image_ang": 12.7, "atoms_from_its_middle_ang": ["Zn 0.07 -0.02 -2.64", "Zn 0.11 -0.08 -0.04", "Zn -0.18 0.10 2.68"], "nearest_slab_atoms_ang": ["S -1.51 -0.92 -4.77", "S 1.66 -0.92 -4.77", "S 0.07 1.83 -4.77"]}}, "lone_adatom": {"binding_against_the_free_atom_eV": {"r²SCAN+rVV10": 0.17, "PBEsol": 0.12, "rev-vdW-DF2": 0.15}, "in_r²SCAN+rVV10": {"each_atom's_nearest_in_the_slab_ang": ["S 3.51"], "heights_over_the_clean_slab's_highest_atom_but_H_ang": [2.99], "largest_move_of_a_slab_atom_but_H_ang": 0.0, "bader_charge_e": 0.05, "atoms'_Hirshfeld_moments_muB": [0.0], "moment_of_the_cell_muB": 0.0, "highest_filled_and_lowest_empty_level_on_the_mesh_from_the_vacuum_eV": [-5.83, -3.73]}}, "free_atom's_unpaired_electrons": {"r²SCAN+rVV10": 0.0, "PBEsol": 0.0, "rev-vdW-DF2": 0.0, "HSE06+D3(BJ)": 0.0}, "bulk_metal_cohesive_energy_eV": {"r²SCAN+rVV10": 1.69, "PBEsol": 1.58, "rev-vdW-DF2": 1.1}, "clean_slab_in_r²SCAN+rVV10": {"band_edges_from_the_vacuum_on_a_3x3_mesh_through_Gamma_eV": [-5.95, -3.98]}, "other_runs": "Those of the lone adatom, the clean slab and the other references are in this pair's record of two atoms, and each smaller cluster's in its own.", "notes_on_the_results": {"doubts": ["The program questioned the state or energy of the flat cluster of 2 in HSE06+D3(BJ) (dispersion_reference_change)."]}, "run_times": ["relaxations with a learned potential, and not DFT, 3 runs (51 atoms): 1 to 17 s each on one shared H100.", "search for a cluster's structures on the learned potential PET-MAD-S v1.6.0 (51 atoms): 317 s on 8 vCPUs (AMD EPYC).", "search for a cluster's structures on the learned potential PET-OMat-S v1.0.0 (51 atoms): 193 s on 8 vCPUs (AMD EPYC).", "r²SCAN+rVV10 points of a first look at a cluster, in the DFT code, 4 runs (51 atoms): 51 to 136 s each on 8 vCPUs (AMD EPYC, AMD EPYC 9755, Intel Xeon).", "r²SCAN+rVV10 points of a first look at a cluster (first steps chosen on PET-MAD-S v1.6.0, corrected to them), in the DFT code, 6 runs (51 atoms): 60 to 103 s each on 8 vCPUs (AMD EPYC, AMD EPYC 9755, Intel Xeon).", "r²SCAN+rVV10 points of a first look at a cluster (first steps chosen on PET-OMat-S v1.0.0, corrected to them), in the DFT code, 3 runs (51 atoms): 55 to 111 s each on 8 vCPUs (AMD EPYC, AMD EPYC 9755).", "r²SCAN+rVV10 points that relax a cluster (first steps chosen on PET-OMat-S v1.0.0, corrected to them), in the DFT code, 3 runs (51 atoms): 96 to 225 s each on 8 vCPUs (AMD EPYC, Intel Xeon).", "r²SCAN+rVV10 points that relax a cluster, in the DFT code (51 atoms): 156 s on 8 vCPUs (Intel Xeon).", "r²SCAN+rVV10 points that relax a cluster (first steps chosen on PET-MAD-S v1.6.0, corrected to them), in the DFT code, 3 runs (51 atoms): 66 to 152 s each on 8 vCPUs (Intel Xeon).", "r²SCAN+rVV10 points that relax a cluster, with the search for lower states (first steps chosen on PET-OMat-S v1.0.0, corrected to them), in the DFT code (51 atoms): 206 s on 16 vCPUs (AMD EPYC).", "r²SCAN+rVV10 points that relax a cluster, with the search for lower states (first steps chosen on PET-MAD-S v1.6.0, corrected to them), in the DFT code, 3 runs (51 atoms): 261 to 648 s each on 16 vCPUs (AMD EPYC, Intel Xeon).", "r²SCAN+rVV10 points that relax a cluster, with the search for lower states, in the DFT code (51 atoms): 503 s on 16 vCPUs (Intel Xeon).", "PBEsol points that relax a cluster, with the search for lower states (first steps chosen on PET-OMat-S v1.0.0, corrected to them), in the DFT code (51 atoms): 67 s on 16 vCPUs (AMD EPYC).", "rev-vdW-DF2 points that relax a cluster, with the search for lower states (first steps chosen on PET-OMat-S v1.0.0, corrected to them), in the DFT code (51 atoms): 62 s on 16 vCPUs (AMD EPYC).", "r²SCAN+rVV10 single points of a cluster lifted off its slab, with the search for lower states, in the DFT code, 2 runs (3 atoms): 40 to 59 s each on 8 vCPUs (Intel Xeon).", "PBEsol points that relax a cluster, with the search for lower states (first steps chosen on PET-MAD-S v1.6.0, corrected to them), in the DFT code (51 atoms): 53 s on 16 vCPUs (AMD EPYC).", "rev-vdW-DF2 points that relax a cluster, with the search for lower states (first steps chosen on PET-MAD-S v1.6.0, corrected to them), in the DFT code (51 atoms): 205 s on 16 vCPUs (AMD EPYC)."]}